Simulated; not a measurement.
{"material": "P2₁ Te₂O₅(001) on F-43m CdS(110)", "family": "junctions of semiconductors and insulators", "design": {"substrate": "CdS F-43m", "film": "Te2O5", "fit": 1}, "method": "One abrupt interface between two stoichiometric slabs in vacuum, at 0 K, with the film strained to the substrate. The bulk runs that line the slabs up are on that build too, but HSE06's edges are from an earlier one, and keep the places that they have there against the middle of r²SCAN+rVV10's gap. Indices are on the axes of each space group's standard setting. Each crystal was relaxed beforehand in r²SCAN+rVV10 in VASP. The learned potential PET-MAD ranked its faces and endings, and with D3 chose the arrangement, and but for magnetic metals and some other magnets set the film's thinning and inner displacements and each slab's far face, which DFT at first holds as they are. On earlier builds of our DFT code (PAW, 480 eV, dipole correction), r²SCAN+rVV10 first relaxed up to 6 Å on each side of the interface, and the same atoms of each slab alone, for up to three pairs of endings. The reported pair is the one that then had the highest work of separation less the cost of its two cuts, which is the potential's less what the bare slabs gain in DFT. Our DFT code's own optimiser moved every atom of the film, in the joined cell and alone, and the substrate's outer layers in the joined cell. The bare substrate stayed as it was. Band edges are those of the unstrained bulk crystals in HSE06, plus any spin–orbit shift, lined up by the atoms' potentials in each slab's middle, and followed to the interface along any field there. The spin–orbit shifts of CdS and Te₂O₅ are from r²SCAN in VASP.", "check_against_measurements": {"summary": "The valence offsets were compared with published measurements on 103 pairs, whatever face was measured, and the conduction offsets on 40, many of them derived from measured gaps. They were 0.91 and 0.93 eV off (root mean square). Half of the valence offsets were within 0.38 eV, but 19 missed by over 1 eV, and the worst by 3.9 eV. Sorted afterwards, those with a face that is said to be made neutral by a partly filled plane, or with a warning of a field, did no better than predicting no change, and those with a gap of over 6 eV were about 1.2 eV off. The work and the dipole are unchecked. About a fifth of the library was added after this comparison: most of its magnets, ordered alloys and semimetals, every crystal of over 24 atoms, and those with Pr, Nd or a noble gas.", "properties": {"valence offset": {"bar": "missed, with a mean error in a change of 0.92 eV, against a bar of 0.35 and 1.76 for predicting no change", "least_change_taken_as_resolved": "0.95 eV"}, "conduction offset": {"bar": "missed, with a mean error in a change of 0.70 eV, against a bar of 0.35 and 1.42 for predicting no change", "least_change_taken_as_resolved": "0.95 eV"}}}, "known_limit": "Our DFT code often warns that a k-mesh, which is shifted off Γ, lacks the crystal's symmetry. For 107 bulk crystals with that warning, the HSE06 gaps were within 0.1 eV of VASP's. Its effect on the slabs is untested.", "warnings": ["Nothing tests how far the two crystals would react in time, or whether this interface could be grown. Other faces, endings or oxygen contents can give very different values."], "caution": "Some of these results are doubtful; see the notes after them.", "substrate": {"formula": "CdS", "space_group": "F-43m", "lattice_lengths_A": [5.862, 5.862, 5.862], "face": "(110)", "cells_in_the_ending": 1, "outer_planes_before_relaxing": "CdS, CdS at 2.1 Å", "on_the_relaxed_bare_face": "each element's outermost atom lies at a depth of 0.0 Å for S and 0.7 Å for Cd", "hse06_gap_eV": 2.11, "r2scan_rvv10_gap_without_spin_orbit_coupling_eV": 1.51, "spin_orbit_coupling_included": true, "bare_ionisation_energy_eV": 6.69, "bare_electron_affinity_eV": 4.58}, "film": {"formula": "Te2O5", "space_group": "P2_1", "lattice_lengths_A": [5.371, 4.681, 7.903], "face": "(001)", "cells_in_the_ending": 1, "outer_planes_before_relaxing": "O, Te at 0.8 Å, O₂ at 2.1 Å, O₂ at 3.0 Å (the cut goes through a plane of O₂, and leaves it partly filled, with O)", "on_the_relaxed_bare_face": "each element's outermost atom lies at a depth of 0.0 Å for O and 0.8 Å for Te", "note": "The lattice lengths are the unstrained crystal's, and the bare levels the strained film's.", "hse06_gap_eV": 3.33, "r2scan_rvv10_gap_without_spin_orbit_coupling_eV": 2.56, "spin_orbit_coupling_included": true, "bare_ionisation_energy_eV": 8.13, "bare_electron_affinity_eV": 4.8}, "fit": "4 cells of Te₂O₅(001) on 4 of CdS(110), with [1-10] along [1-1-2], in 97.2 Å² and 256 atoms; the film is strained by +1.2% and −4.5% in the plane, and started at −0.7% along its normal", "values": {"valence_offset_eV": -1.66, "conduction_offset_eV": -0.44, "work_of_separation_J_per_m2": 0.58, "shortest_distance_across_A": 2.18, "interface_dipole_eV": -0.23, "alignment": "staggered (type II), with the lower conduction edge in Te₂O₅ and the higher valence edge in CdS"}, "standard_errors": {}, "definitions": {"valence_offset_eV": "The film's valence edge less the substrate's.", "conduction_offset_eV": "The film's conduction edge less the substrate's.", "work_of_separation_J_per_m2": "The energy to part the interface into two relaxed slabs, with the film still strained.", "shortest_distance_across_A": "The shortest distance between an atom of the substrate and one of the film.", "interface_dipole_eV": "How far joining raises the film's levels against the substrate's, from where a common vacuum level puts them."}, "search": ["the learned potential PET-MAD, with D3's dispersion, relaxed 32 placings, and has a work of separation of 0.60 J/m² for this one", "CdS ends, before relaxing and in one cell of its face, in CdS, CdS at 2.1 Å", "Te₂O₅ ends, before relaxing and in one cell of its face, in O, Te at 0.8 Å, O₂ at 2.1 Å, O₂ at 3.0 Å (the cut goes through a plane of O₂, and leaves it partly filled, with O)", "Te₂O₅ is chiral, and the search may have laid it in either hand"], "other_endings": [], "bonding": "shortest distance across 2.18 Å (O–Cd, the film's atom first); contacts within 1.17 times their covalent radii and 0.7 Å of both atoms' shortest: O–Cd 4.1 per nm² at 2.18–2.35 Å, Te–S 1.0 per nm² at 2.70 Å", "structure": {"cell_A": [[4.145, 5.862, 0.0], [-12.435, 5.862, 0.0], [0.0, 0.0, 60.48]], "symbols": "Cd S Cd S Cd S Cd S Cd S Cd S Cd S Cd S Cd S Cd S Cd S Cd S Cd S Cd S Cd S Cd S Cd S Cd S Cd S Cd S Cd S Cd S Cd S Cd S Cd S Cd S Cd S Cd S Cd S Cd S Cd S Cd S Cd S Cd S Cd S Cd S Cd S Cd S Cd S Cd S Cd S Cd S Cd S Cd S O Te O O O O Te Te O O O O Te O O Te O O O O Te Te O O O O Te O O Te O O O O Te Te O O O O Te O O Te O O O O Te Te O O O O Te O O Te O O O O Te Te O O O O Te O O Te O O O O Te Te O O O O Te O O Te O O O O Te Te O O O O Te O O Te O O O O Te Te O O O O Te O O Te O O O O Te Te O O O O Te O O Te O O O O Te Te O O O O Te O O Te O O O O Te Te O O O O Te O O Te O O O O Te Te O O O O Te O", "substrate_atoms": 88, "positions_from_the_learned_potential_A": [[-8.28, 6.3, 8.3], [-6.21, 7.45, 7.65], [-6.21, 8.83, 9.74], [-8.28, 10.28, 9.91], [-8.29, 5.91, 11.98], [-6.21, 7.37, 11.89], [-6.22, 8.79, 13.99], [-8.29, 10.26, 13.99], [-8.29, 5.86, 16.06], [-6.22, 7.33, 16.06], [-6.22, 8.79, 18.13], [-8.29, 10.26, 18.13], [-8.29, 5.86, 20.21], [-6.22, 7.33, 20.21], [-6.22, 8.79, 22.28], [-8.29, 10.26, 22.28], [-8.28, 5.78, 24.44], [-6.28, 7.35, 24.39], [-6.3, 8.68, 26.64], [-8.11, 10.46, 26.46], [-8.69, 6.0, 28.4], [-6.3, 6.81, 28.37], [-4.14, 6.3, 8.3], [-2.06, 7.45, 7.65], [-6.21, 2.96, 9.74], [-8.28, 4.42, 9.91], [-4.14, 5.91, 11.98], [-2.07, 7.37, 11.89], [-2.07, 8.79, 13.99], [-8.29, 4.4, 13.99], [-4.15, 5.86, 16.06], [-2.07, 7.33, 16.06], [-2.07, 8.79, 18.13], [-8.29, 4.4, 18.13], [-4.15, 5.86, 20.21], [-2.07, 7.33, 20.21], [-2.07, 8.79, 22.28], [-8.29, 4.4, 22.28], [-4.24, 5.86, 24.36], [-2.18, 7.34, 24.35], [-2.23, 8.62, 26.62], [-8.39, 4.3, 26.5], [-3.99, 5.4, 28.22], [-2.13, 7.07, 28.59], [0.01, 0.44, 8.3], [-10.36, 7.45, 7.65], [2.08, 2.96, 9.74], [0.01, 4.42, 9.91], [0.0, 0.05, 11.98], [-10.36, 7.37, 11.89], [2.07, 2.93, 13.99], [-0.0, 4.4, 13.99], [0.0, 0.0, 16.06], [-10.36, 7.33, 16.06], [2.07, 2.93, 18.13], [-0.0, 4.4, 18.13], [0.0, 0.0, 20.21], [-10.36, 7.33, 20.21], [2.07, 2.93, 22.28], [-0.0, 4.4, 22.28], [-12.31, 5.9, 24.32], [-10.26, 7.39, 24.37], [2.21, 3.21, 26.3], [0.02, 4.45, 26.19], [0.29, 0.56, 28.28], [-10.17, 8.05, 28.55], [0.01, 6.3, 8.3], [-2.06, 1.59, 7.65], [-2.07, 2.96, 9.74], [-4.14, 4.42, 9.91], [0.0, 5.91, 11.98], [-2.07, 1.51, 11.89], [-2.07, 2.93, 13.99], [-4.15, 4.4, 13.99], [-0.0, 5.86, 16.06], [-2.07, 1.47, 16.06], [-2.07, 2.93, 18.13], [-4.15, 4.4, 18.13], [-0.0, 5.86, 20.21], [-2.07, 1.47, 20.21], [-2.07, 2.93, 22.28], [-4.15, 4.4, 22.28], [-0.05, 6.01, 24.24], [-2.01, 1.43, 24.29], [-1.97, 2.88, 26.39], [-4.21, 4.07, 26.16], [0.19, 6.05, 28.09], [-1.94, 1.7, 28.58], [-9.74, 4.87, 52.83], [-4.8, 9.35, 52.01], [-7.69, 4.4, 50.79], [-5.12, 4.73, 50.62], [-9.53, 6.02, 49.9], [-6.95, 6.76, 49.78], [-7.94, 5.26, 49.11], [-5.89, 8.17, 48.96], [-6.41, 4.57, 48.22], [-4.85, 9.7, 48.29], [-8.25, 6.18, 47.46], [-5.71, 7.34, 47.29], [-9.32, 5.4, 46.05], [-9.47, 7.11, 45.26], [-7.48, 5.24, 45.13], [-6.81, 3.67, 44.31], [-5.66, 4.91, 43.12], [-8.22, 3.89, 42.98], [-7.53, 6.58, 42.28], [-10.14, 5.88, 42.15], [-5.93, 5.82, 41.52], [-9.08, 7.29, 41.35], [-5.44, 9.56, 40.61], [-6.98, 4.4, 40.67], [-6.28, 6.74, 39.88], [-8.9, 6.44, 39.71], [-7.33, 5.96, 38.48], [-7.47, 7.67, 37.69], [-5.49, 5.81, 37.55], [-4.81, 4.24, 36.73], [-4.69, 9.79, 35.44], [-6.15, 4.38, 35.35], [-5.48, 7.0, 34.69], [-8.13, 6.29, 34.43], [-9.07, 4.75, 33.77], [-7.01, 7.66, 33.74], [-7.47, 4.16, 32.92], [-5.99, 9.14, 33.05], [-9.46, 5.36, 31.96], [-6.75, 6.89, 31.95], [-6.64, 10.08, 30.97], [-10.54, 5.18, 29.39], [-3.52, 1.94, 52.83], [1.42, 6.42, 52.01], [-1.47, 1.46, 50.79], [1.1, 1.8, 50.62], [-3.31, 3.09, 49.9], [-0.74, 3.83, 49.78], [-1.72, 2.33, 49.11], [0.33, 5.24, 48.96], [-0.19, 1.64, 48.22], [1.37, 6.77, 48.29], [-2.03, 3.25, 47.46], [0.51, 4.41, 47.29], [-3.11, 2.47, 46.05], [-3.25, 4.17, 45.26], [-1.27, 2.31, 45.13], [-0.59, 0.74, 44.31], [0.56, 1.98, 43.12], [-2.0, 0.96, 42.98], [-1.32, 3.65, 42.28], [-3.92, 2.95, 42.15], [0.29, 2.88, 41.52], [-2.86, 4.36, 41.35], [0.78, 6.63, 40.61], [-0.76, 1.47, 40.67], [-0.07, 3.81, 39.88], [-2.68, 3.5, 39.71], [-1.11, 3.03, 38.48], [-1.25, 4.74, 37.69], [0.73, 2.88, 37.55], [-11.03, 7.17, 36.73], [1.56, 6.91, 35.52], [0.09, 1.38, 35.31], [0.77, 4.1, 34.58], [-1.83, 3.44, 34.54], [-2.82, 1.91, 33.87], [-0.77, 4.85, 33.7], [-1.28, 1.28, 32.94], [0.3, 6.34, 33.0], [-3.09, 2.92, 32.24], [-0.65, 3.93, 32.07], [-4.25, 2.43, 30.76], [-4.33, 4.11, 30.03], [1.66, 3.4, 52.83], [-9.98, 7.88, 52.01], [-8.73, 8.79, 50.79], [-6.15, 9.13, 50.62], [1.87, 4.55, 49.9], [-7.99, 11.16, 49.78], [-8.98, 9.66, 49.11], [-11.07, 6.7, 48.96], [-7.45, 8.97, 48.22], [-10.03, 8.23, 48.29], [3.15, 4.71, 47.46], [-10.89, 5.87, 47.29], [2.08, 3.93, 46.05], [1.93, 5.64, 45.26], [-8.52, 9.64, 45.13], [-7.84, 8.07, 44.31], [-6.7, 9.31, 43.12], [-9.26, 8.29, 42.98], [-8.57, 10.97, 42.28], [1.26, 4.41, 42.15], [-6.97, 10.21, 41.52], [2.32, 5.82, 41.35], [-10.62, 8.1, 40.61], [-8.02, 8.79, 40.67], [-7.32, 11.13, 39.88], [2.5, 4.97, 39.71], [-8.36, 10.36, 38.48], [-0.22, 0.34, 37.69], [-6.52, 10.2, 37.55], [-5.85, 8.63, 36.73], [-9.85, 8.34, 35.49], [-7.22, 8.69, 35.35], [-10.65, 5.53, 34.53], [3.33, 4.86, 34.45], [-10.08, 9.19, 33.82], [0.24, 0.41, 33.64], [-8.51, 8.49, 32.93], [-11.09, 7.74, 32.97], [2.08, 4.16, 32.09], [-7.93, 11.37, 31.93], [0.78, 3.42, 30.84], [0.73, 4.97, 29.89], [-4.56, 6.33, 52.83], [-3.76, 4.95, 52.01], [-2.51, 5.86, 50.79], [0.06, 6.2, 50.62], [-4.34, 7.48, 49.9], [-1.77, 8.23, 49.78], [-2.76, 6.73, 49.11], [-4.85, 3.77, 48.96], [-1.23, 6.04, 48.22], [-3.82, 5.3, 48.29], [-3.07, 7.64, 47.46], [-4.68, 2.94, 47.29], [-4.14, 6.86, 46.05], [-4.29, 8.57, 45.26], [-2.3, 6.71, 45.13], [-1.62, 5.14, 44.31], [-0.48, 6.38, 43.12], [-3.04, 5.35, 42.98], [-2.35, 8.04, 42.28], [-4.96, 7.34, 42.15], [-0.75, 7.28, 41.52], [-3.9, 8.75, 41.35], [-4.4, 5.17, 40.61], [-1.8, 5.86, 40.67], [-1.1, 8.2, 39.88], [-3.72, 7.9, 39.71], [-2.15, 7.43, 38.48], [-6.44, 3.27, 37.69], [-0.31, 7.27, 37.55], [0.37, 5.7, 36.73], [-3.59, 5.46, 35.59], [-0.96, 5.83, 35.34], [-4.41, 2.68, 34.64], [-2.81, 7.83, 34.59], [-3.82, 6.3, 33.94], [-5.94, 3.39, 33.71], [-2.31, 5.66, 32.96], [-4.89, 4.91, 33.04], [-4.09, 7.39, 32.42], [-1.61, 8.38, 32.02], [-5.13, 6.99, 30.83], [-5.03, 8.83, 30.44]], "relaxed_positions_A": [[-8.28, 6.3, 8.3], [-6.21, 7.45, 7.65], [-6.21, 8.83, 9.74], [-8.28, 10.28, 9.91], [-8.29, 5.91, 11.98], [-6.21, 7.37, 11.89], [-6.22, 8.79, 13.99], [-8.29, 10.26, 13.99], [-8.29, 5.86, 16.06], [-6.22, 7.33, 16.06], [-6.22, 8.79, 18.13], [-8.29, 10.26, 18.13], [-8.29, 5.86, 20.21], [-6.22, 7.33, 20.21], [-6.22, 8.79, 22.28], [-8.29, 10.26, 22.28], [-8.28, 5.79, 24.4], [-6.27, 7.36, 24.42], [-6.29, 8.71, 26.62], [-8.14, 10.47, 26.46], [-8.68, 6.03, 28.37], [-6.29, 6.86, 28.42], [-4.14, 6.3, 8.3], [-2.06, 7.45, 7.65], [-6.21, 2.96, 9.74], [-8.28, 4.42, 9.91], [-4.14, 5.91, 11.98], [-2.07, 7.37, 11.89], [-2.07, 8.79, 13.99], [-8.29, 4.4, 13.99], [-4.15, 5.86, 16.06], [-2.07, 7.33, 16.06], [-2.07, 8.79, 18.13], [-8.29, 4.4, 18.13], [-4.15, 5.86, 20.21], [-2.07, 7.33, 20.21], [-2.07, 8.79, 22.28], [-8.29, 4.4, 22.28], [-4.24, 5.86, 24.34], [-2.19, 7.35, 24.37], [-2.25, 8.63, 26.61], [-8.39, 4.33, 26.49], [-4.01, 5.4, 28.23], [-2.16, 7.09, 28.62], [0.01, 0.44, 8.3], [-10.36, 7.45, 7.65], [2.08, 2.96, 9.74], [0.01, 4.42, 9.91], [0.0, 0.05, 11.98], [-10.36, 7.37, 11.89], [2.07, 2.93, 13.99], [0.0, 4.4, 13.99], [0.0, 0.0, 16.06], [-10.36, 7.33, 16.06], [2.07, 2.93, 18.13], [0.0, 4.4, 18.13], [0.0, 0.0, 20.21], [-10.36, 7.33, 20.21], [2.07, 2.93, 22.28], [0.0, 4.4, 22.28], [-12.33, 5.91, 24.29], [-10.28, 7.39, 24.38], [2.18, 3.24, 26.27], [-0.02, 4.46, 26.19], [0.27, 0.54, 28.28], [-10.22, 8.04, 28.53], [0.01, 6.3, 8.3], [-2.06, 1.59, 7.65], [-2.07, 2.96, 9.74], [-4.14, 4.42, 9.91], [0.0, 5.91, 11.98], [-2.07, 1.51, 11.89], [-2.07, 2.93, 13.99], [-4.15, 4.4, 13.99], [0.0, 5.86, 16.06], [-2.07, 1.47, 16.06], [-2.07, 2.93, 18.13], [-4.15, 4.4, 18.13], [0.0, 5.86, 20.21], [-2.07, 1.47, 20.21], [-2.07, 2.93, 22.28], [-4.15, 4.4, 22.28], [-0.06, 6.01, 24.21], [-2.03, 1.43, 24.31], [-1.99, 2.88, 26.4], [-4.23, 4.09, 26.18], [0.15, 6.07, 28.07], [-1.97, 1.7, 28.61], [-9.81, 5.07, 52.86], [-4.83, 9.53, 52.12], [-7.72, 4.5, 50.87], [-5.13, 4.82, 50.74], [-9.53, 6.14, 49.98], [-6.95, 6.87, 49.87], [-7.96, 5.39, 49.21], [-5.91, 8.29, 49.09], [-6.43, 4.66, 48.35], [-4.87, 9.81, 48.41], [-8.27, 6.26, 47.54], [-5.73, 7.46, 47.42], [-9.38, 5.47, 46.18], [-9.49, 7.13, 45.33], [-7.53, 5.28, 45.22], [-6.88, 3.73, 44.38], [-5.68, 4.95, 43.21], [-8.2, 3.84, 42.99], [-7.51, 6.56, 42.29], [-10.09, 5.85, 42.16], [-5.9, 5.8, 41.56], [-9.04, 7.26, 41.35], [-5.41, 9.51, 40.63], [-6.95, 4.38, 40.69], [-6.23, 6.71, 39.91], [-8.85, 6.42, 39.69], [-7.27, 5.9, 38.51], [-7.37, 7.57, 37.66], [-5.39, 5.72, 37.64], [-4.77, 4.18, 36.77], [-4.7, 9.79, 35.4], [-6.11, 4.34, 35.4], [-5.49, 6.98, 34.68], [-8.1, 6.26, 34.39], [-9.06, 4.73, 33.73], [-7.01, 7.64, 33.71], [-7.45, 4.13, 32.95], [-5.98, 9.12, 33.05], [-9.43, 5.33, 31.93], [-6.7, 6.87, 31.95], [-6.58, 10.05, 30.92], [-10.5, 5.17, 29.38], [-3.6, 2.14, 52.85], [1.38, 6.61, 52.12], [-1.51, 1.58, 50.87], [1.09, 1.89, 50.75], [-3.32, 3.21, 49.97], [-0.74, 3.94, 49.86], [-1.74, 2.46, 49.21], [0.31, 5.36, 49.08], [-0.22, 1.73, 48.34], [1.34, 6.88, 48.41], [-2.05, 3.33, 47.53], [0.49, 4.53, 47.42], [-3.16, 2.53, 46.18], [-3.28, 4.19, 45.32], [-1.32, 2.35, 45.21], [-0.66, 0.8, 44.37], [0.53, 2.02, 43.18], [-1.98, 0.91, 42.98], [-1.28, 3.64, 42.26], [-3.86, 2.92, 42.17], [0.32, 2.86, 41.53], [-2.82, 4.33, 41.33], [0.8, 6.58, 40.63], [-0.74, 1.45, 40.67], [0.02, 3.75, 39.86], [-2.63, 3.5, 39.67], [-1.05, 2.98, 38.46], [-1.13, 4.67, 37.66], [0.79, 2.8, 37.46], [-11.01, 7.12, 36.59], [1.59, 6.89, 35.48], [0.08, 1.32, 35.23], [0.8, 4.08, 34.51], [-1.8, 3.41, 34.51], [-2.8, 1.9, 33.83], [-0.76, 4.84, 33.69], [-1.3, 1.23, 32.89], [0.3, 6.33, 33.0], [-3.09, 2.89, 32.21], [-0.64, 3.94, 32.06], [-4.28, 2.41, 30.76], [-4.37, 4.09, 30.05], [1.59, 3.61, 52.85], [-10.02, 8.07, 52.12], [-8.76, 8.9, 50.87], [-6.16, 9.22, 50.75], [1.87, 4.67, 49.98], [-7.99, 11.26, 49.87], [-8.99, 9.78, 49.21], [-11.09, 6.82, 49.09], [-7.47, 9.06, 48.35], [-10.06, 8.35, 48.41], [3.14, 4.79, 47.54], [-10.91, 6.0, 47.42], [2.02, 4.0, 46.18], [1.91, 5.66, 45.32], [-8.56, 9.68, 45.21], [-7.91, 8.14, 44.37], [-6.73, 9.35, 43.18], [-9.24, 8.24, 42.99], [-8.54, 10.96, 42.26], [1.31, 4.38, 42.15], [-6.94, 10.19, 41.53], [2.36, 5.79, 41.33], [-10.59, 8.04, 40.63], [-7.99, 8.77, 40.68], [-7.25, 11.09, 39.86], [2.54, 4.97, 39.67], [-8.32, 10.31, 38.46], [-0.14, 0.26, 37.61], [-6.47, 10.14, 37.5], [-5.83, 8.59, 36.66], [-9.85, 8.31, 35.37], [-7.22, 8.65, 35.33], [-10.65, 5.52, 34.45], [3.35, 4.81, 34.34], [-10.07, 9.16, 33.72], [0.24, 0.38, 33.55], [-8.51, 8.44, 32.88], [-11.1, 7.72, 32.91], [2.08, 4.1, 31.99], [-7.9, 11.34, 31.86], [0.72, 3.4, 30.77], [0.66, 4.96, 29.86], [-4.64, 6.54, 52.85], [-3.8, 5.14, 52.12], [-2.54, 5.97, 50.87], [0.05, 6.29, 50.74], [-4.35, 7.6, 49.98], [-1.77, 8.33, 49.87], [-2.77, 6.85, 49.21], [-4.87, 3.89, 49.09], [-1.25, 6.13, 48.34], [-3.84, 5.42, 48.41], [-3.09, 7.72, 47.54], [-4.69, 3.07, 47.42], [-4.2, 6.93, 46.19], [-4.32, 8.59, 45.33], [-2.35, 6.74, 45.22], [-1.7, 5.19, 44.38], [-0.5, 6.42, 43.2], [-3.01, 5.3, 42.98], [-2.32, 8.03, 42.28], [-4.9, 7.31, 42.18], [-0.71, 7.26, 41.55], [-3.86, 8.72, 41.35], [-4.38, 5.12, 40.64], [-1.77, 5.85, 40.68], [-1.03, 8.16, 39.89], [-3.67, 7.88, 39.7], [-2.09, 7.35, 38.51], [-6.35, 3.18, 37.68], [-0.21, 7.21, 37.57], [0.45, 5.68, 36.7], [-3.59, 5.45, 35.62], [-0.91, 5.78, 35.35], [-4.38, 2.66, 34.63], [-2.78, 7.8, 34.62], [-3.82, 6.28, 33.97], [-5.93, 3.37, 33.75], [-2.31, 5.63, 33.01], [-4.88, 4.88, 33.09], [-4.08, 7.37, 32.46], [-1.59, 8.37, 32.06], [-5.07, 6.99, 30.83], [-4.94, 8.83, 30.48]], "largest_force_eV_per_A": 0.023}, "notes_on_the_results": {"warnings": ["Te₂O₅'s bare levels, and so the dipole, are those of its partly filled plane, and may be far from a real surface's. So may the line-up, where the crystals hardly bond.", "The joined cell has rearranged, moving an atom of O in Te₂O₅ by 1.8 Å, and another search could end elsewhere.", "The film is thin, and has vacuum above it, so one under an electrode could keep more polarisation. Where the cell is wide enough, it may have lost its field by splitting into columns that are polarised in opposite directions, in a pattern that depends on the cell and can differ between the joined cell and the film alone. The comparison with measurements had nearly rigid films, and doesn't test a freed one."]}, "run_times": ["structure search with the learned potential PET-MAD and D3 (256 atoms): 664 s on 16 vCPUs (Intel Xeon).", "r²SCAN+rVV10 potentials and edges of a bulk crystal in our DFT code, 2 runs (2 to 14 atoms): 13 s each on 16 vCPUs (AMD EPYC, Intel Xeon).", "HSE06 band edges of a bulk crystal in our DFT code, 2 runs (2 to 14 atoms): 7 to 17 s each on 16 vCPUs (AMD EPYC, Intel Xeon).", "r²SCAN+rVV10 relaxation of a slab in our DFT code, 3 runs (88 to 256 atoms): 54 to 1,533 s each on 16 vCPUs (AMD EPYC, Intel Xeon).", "r²SCAN+rVV10 single point of a slab in our DFT code, 3 runs (88 to 256 atoms): 89 to 487 s each on 16 vCPUs (AMD EPYC, Intel Xeon).", "r²SCAN+rVV10 single point of a slab in our DFT code, 2 runs (256 atoms): 327 to 683 s each on 32 vCPUs (AMD EPYC, Intel Xeon).", "r²SCAN+rVV10 single point of a slab in our DFT code, 3 runs (88 to 168 atoms): 142 to 470 s each on 16 vCPUs (Intel Xeon).", "potentials and band edges of a bulk crystal in our DFT code, in r²SCAN+rVV10, 2 runs (2 to 14 atoms): 4 to 7 s each on 16 vCPUs (AMD EPYC).", "r²SCAN+rVV10 relaxation of a slab in our DFT code, by its own optimiser, 2 runs (168 to 256 atoms): 84 to 667 s each on 32 vCPUs (AMD EPYC, Intel Xeon).", "HSE06 band edges of CdS, at listed points and over the zone, in our DFT code (2 atoms): 10 s on 16 vCPUs (AMD EPYC).", "HSE06 band edges of Te₂O₅, at listed points and over the zone, in our DFT code (14 atoms): 19 s on 16 vCPUs (AMD EPYC)."]}